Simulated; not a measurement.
{"material": "R-3m Ca₂AsI(0001) on F-43m AlSb(111)B", "family": "junctions of semiconductors and insulators", "design": {"substrate": "AlSb", "film": "Ca2AsI", "fit": 1}, "method": "One abrupt interface between two stoichiometric slabs in vacuum, at 0 K, with the film strained to the substrate. Indices are on the axes of each space group's standard setting. Each crystal was relaxed beforehand in r²SCAN+rVV10 in VASP. The learned potential PET-MAD ranked its faces and endings, and with D3 chose the arrangement, and but for magnetic metals and some other magnets set the film's thinning and inner displacements and each slab's far face, which DFT holds as they are. r²SCAN+rVV10 in our DFT code (PAW, 480 eV, dipole correction) relaxed up to 6 Å on each side of the interface, and the same atoms of each slab alone, for up to three pairs of endings. The values are those of the pair with the highest work of separation less the cost of its two cuts, which is the potential's less what the bare slabs gain in DFT. Band edges are those of the unstrained bulk crystals in HSE06, plus any spin–orbit shift from r²SCAN in VASP, lined up by the atoms' potentials in each slab's middle, and followed to the interface along any field there.", "check_against_measurements": {"summary": "The valence offsets were compared with published measurements on 103 pairs, whatever face was measured, and the conduction offsets on 40, many of them derived from measured gaps. They were 0.91 and 0.93 eV off (root mean square). Half of the valence offsets were within 0.38 eV, but 19 missed by over 1 eV, and the worst by 3.9 eV. Sorted afterwards, those with a face that is said to be made neutral by a partly filled plane, or with a warning of a field, did no better than predicting no change, and those with a gap of over 6 eV were about 1.2 eV off. The work and the dipole are unchecked. About a fifth of the library was added after this comparison: most of its magnets, ordered alloys and semimetals, every crystal of over 24 atoms, and those with Pr, Nd or a noble gas.", "properties": {"valence offset": {"bar": "missed, with a mean error in a change of 0.92 eV, against a bar of 0.35 and 1.76 for predicting no change", "least_change_taken_as_resolved": "0.95 eV"}, "conduction offset": {"bar": "missed, with a mean error in a change of 0.70 eV, against a bar of 0.35 and 1.42 for predicting no change", "least_change_taken_as_resolved": "0.95 eV"}}}, "known_limit": "Our DFT code often warns that a k-mesh, which is shifted off Γ, lacks the crystal's symmetry. For 107 bulk crystals with that warning, the HSE06 gaps were within 0.1 eV of VASP's. Its effect on the slabs is untested.", "warnings": ["Nothing tests how far the two crystals would react in time, or whether this interface could be grown. Other faces, endings or oxygen contents can give very different values."], "caution": "Some of these results are doubtful; see the notes after them.", "substrate": {"formula": "AlSb", "space_group": "F-43m", "lattice_lengths_A": [6.165, 6.165, 6.165], "face": "(111)B", "cells_in_the_ending": 4, "outer_planes_before_relaxing": "Sb₃, Al₄ at 0.9 Å", "on_the_relaxed_bare_face": "each element's outermost atom lies at a depth of 0.0 Å for Sb and 1.2 Å for Al", "hse06_gap_eV": 1.55, "r2scan_rvv10_gap_without_spin_orbit_coupling_eV": 1.45, "spin_orbit_coupling_included": true, "bare_ionisation_energy_eV": 5.58, "bare_electron_affinity_eV": 4.03}, "film": {"formula": "Ca2AsI", "space_group": "R-3m", "lattice_lengths_A": [4.372, 4.372, 22.211], "face": "(0001)", "cells_in_the_ending": 2, "outer_planes_before_relaxing": "I, Ca₂ at 2.3 Å", "on_the_relaxed_bare_face": "each element's outermost atom lies at a depth of 0.0 Å for I, 2.0 Å for Ca and 3.4 Å for As", "note": "The lattice lengths are the unstrained crystal's, and the bare levels the strained film's.", "hse06_gap_eV": 2.1, "r2scan_rvv10_gap_without_spin_orbit_coupling_eV": 1.8, "spin_orbit_coupling_included": true, "bare_ionisation_energy_eV": 5.05, "bare_electron_affinity_eV": 2.94}, "fit": "4 cells of Ca₂AsI(0001) on 4 of AlSb(111)B, with [11-20] along [10-1], in 65.8 Å² and 104 atoms; the film is strained by −0.3% and −0.3% in the plane and +0.3% along its normal", "values": {"valence_offset_eV": 0.25, "conduction_offset_eV": 0.8, "work_of_separation_J_per_m2": 0.31, "shortest_distance_across_A": 2.77, "interface_dipole_eV": -0.29, "alignment": "staggered (type II), with the lower conduction edge in AlSb and the higher valence edge in Ca₂AsI"}, "standard_errors": {"work_of_separation_J_per_m2": 0.07, "valence_offset_eV": 0.13, "conduction_offset_eV": 0.13, "interface_dipole_eV": 0.25, "shortest_distance_across_A": 0.63}, "definitions": {"valence_offset_eV": "The film's valence edge less the substrate's.", "conduction_offset_eV": "The film's conduction edge less the substrate's.", "work_of_separation_J_per_m2": "The energy to part the interface into two relaxed slabs, with the film still strained.", "shortest_distance_across_A": "The shortest distance between an atom of the substrate and one of the film.", "interface_dipole_eV": "How far joining raises the film's levels against the substrate's, from where a common vacuum level puts them.", "standard_errors": "Rough allowances for tied endings, a field in a slab, charge in r²SCAN's bands or a semimetal's gap on the k-mesh. They aren't statistical, and leave out the method's own error."}, "search": ["the learned potential PET-MAD, with D3's dispersion, relaxed 32 placings of 2 pairs of endings, and has a work of separation of 0.28 J/m² for this one", "AlSb(111)B is made neutral by a partly filled outer plane, and ends, before relaxing and in 4 cells of its face, in Sb₃, Al₄ at 0.9 Å", "Ca₂AsI(0001) is made neutral by a partly filled outer plane, and ends, before relaxing and in 2 cells of its face, in I, Ca₂ at 2.3 Å"], "other_endings": ["in the same DFT with AlSb ending in Al, Sb₄ at 2.7 Å, which ranks 0.02 J/m² behind: valence offset −0.02 eV, conduction offset +0.53 eV, dipole +0.21 eV and work of separation 0.16 J/m², with a bare ionisation energy of 4.82 eV for AlSb and I–Sb nearest across (its joined cell's furthest atom, of Al, moved 2.94 Å; less sure, for states deep in a bare slab's gap, a rearranged joined cell and a rearranged bare slab)", "another pair of endings ties with the first, in this ranking or in the potential's alone, so its values could have come first"], "bonding": "shortest distance across 2.77 Å (I–Sb, the film's atom first); contacts within 1.17 times their covalent radii and 0.7 Å of both atoms' shortest: I–Sb 1.5 per nm² at 2.77 Å", "structure": {"cell_A": [[8.719, 0.0, 0.0], [4.359, 7.551, 0.0], [0.0, 0.0, 60.48]], "symbols": "Sb Al Al Al Al Sb Sb Sb Sb Al Al Al Al Sb Sb Sb Sb Al Al Al Al Sb Sb Sb Sb Al Al Al Al Sb Sb Sb Sb Al Al Al Al Sb Sb Sb Sb Al Al Al Al Sb Sb Sb Sb Al Al Al Al Sb Sb Sb I Ca Ca As As Ca Ca I I Ca Ca As As Ca Ca I I Ca Ca As As Ca Ca I I Ca Ca As As Ca Ca I I Ca Ca As As Ca Ca I I Ca Ca As As Ca Ca I", "substrate_atoms": 56, "positions_from_the_learned_potential_A": [[10.89, 6.29, 6.52], [12.83, 7.41, 8.21], [10.91, 4.05, 8.23], [8.96, 7.42, 8.22], [6.55, 3.78, 9.15], [2.17, 1.25, 8.75], [4.34, 5.06, 9.44], [6.54, 1.23, 9.45], [8.76, 5.06, 9.45], [2.18, 1.26, 11.71], [4.37, 5.03, 12.08], [6.54, 1.27, 12.08], [8.71, 5.03, 12.08], [4.36, 2.52, 12.86], [6.54, 6.29, 12.86], [8.72, 2.52, 12.86], [10.9, 6.29, 12.86], [4.36, 2.52, 15.53], [6.54, 6.29, 15.53], [8.72, 2.52, 15.53], [10.9, 6.29, 15.53], [6.54, 3.78, 16.42], [8.72, 7.55, 16.42], [10.9, 3.78, 16.42], [0.0, 0.0, 16.42], [6.54, 3.78, 19.09], [8.72, 7.55, 19.09], [10.9, 3.78, 19.09], [0.0, 0.0, 19.09], [8.72, 5.03, 19.98], [6.54, 1.26, 19.98], [4.36, 5.03, 19.98], [2.18, 1.26, 19.98], [8.72, 5.03, 22.65], [6.54, 1.26, 22.65], [4.36, 5.03, 22.65], [2.18, 1.26, 22.65], [10.9, 6.29, 23.54], [8.72, 2.52, 23.54], [6.54, 6.29, 23.54], [4.36, 2.52, 23.54], [10.89, 6.25, 26.15], [8.72, 2.53, 26.24], [6.53, 6.28, 26.16], [4.34, 2.53, 26.24], [4.36, 7.52, 27.02], [10.89, 3.77, 27.2], [8.7, 7.52, 27.01], [6.53, 3.82, 27.16], [12.26, 7.04, 29.45], [10.87, 4.73, 29.72], [9.51, 7.05, 29.45], [6.52, 4.4, 29.82], [4.39, 5.19, 31.22], [6.53, 1.74, 29.86], [8.65, 5.2, 31.21], [6.51, 1.21, 53.96], [10.87, 6.52, 51.75], [8.69, 2.44, 51.94], [8.69, 0.09, 50.26], [10.87, 3.87, 50.52], [4.33, 5.06, 48.99], [6.51, 1.41, 48.91], [8.69, 2.61, 46.69], [10.87, 6.38, 46.69], [8.69, 0.09, 44.43], [10.87, 3.86, 44.43], [6.51, 1.35, 42.98], [8.69, 5.12, 42.98], [10.87, 6.38, 41.53], [4.33, 2.61, 41.53], [10.87, 3.86, 39.27], [8.69, 0.09, 39.27], [6.51, 1.33, 36.94], [4.27, 5.1, 37.01], [8.71, 2.61, 35.55], [10.87, 6.36, 35.47], [0.14, 0.03, 34.09], [10.87, 3.81, 33.95], [6.51, 1.3, 32.59], [2.15, 1.21, 53.96], [6.51, 6.52, 51.75], [4.33, 2.44, 51.94], [4.33, 0.09, 50.26], [6.51, 3.87, 50.52], [8.69, 5.06, 48.99], [2.15, 1.41, 48.91], [4.33, 2.61, 46.69], [6.51, 6.38, 46.69], [4.33, 0.09, 44.43], [6.51, 3.86, 44.43], [2.15, 1.35, 42.98], [4.33, 5.12, 42.98], [6.51, 6.38, 41.53], [8.69, 2.61, 41.53], [6.51, 3.86, 39.27], [4.33, 0.09, 39.27], [2.15, 1.39, 37.03], [8.75, 5.1, 37.01], [4.31, 2.61, 35.55], [6.51, 6.36, 35.71], [4.16, 0.03, 34.09], [6.51, 3.95, 34.16], [2.15, 1.33, 31.96]], "relaxed_positions_A": [[10.89, 6.29, 6.52], [12.83, 7.41, 8.21], [10.91, 4.05, 8.23], [8.96, 7.42, 8.22], [6.55, 3.78, 9.15], [2.17, 1.25, 8.75], [4.34, 5.06, 9.44], [6.54, 1.23, 9.45], [8.76, 5.06, 9.45], [2.18, 1.26, 11.71], [4.37, 5.03, 12.08], [6.54, 1.27, 12.08], [8.71, 5.03, 12.08], [4.36, 2.52, 12.86], [6.54, 6.29, 12.86], [8.72, 2.52, 12.86], [10.9, 6.29, 12.86], [4.36, 2.52, 15.53], [6.54, 6.29, 15.53], [8.72, 2.52, 15.53], [10.9, 6.29, 15.53], [6.54, 3.78, 16.42], [8.72, 7.55, 16.42], [10.9, 3.78, 16.42], [0.0, 0.0, 16.42], [6.54, 3.78, 19.09], [8.72, 7.55, 19.09], [10.9, 3.78, 19.09], [0.0, 0.0, 19.09], [8.72, 5.03, 19.98], [6.54, 1.26, 19.98], [4.36, 5.03, 19.98], [2.18, 1.26, 19.98], [8.72, 5.03, 22.65], [6.54, 1.26, 22.65], [4.36, 5.03, 22.65], [2.18, 1.26, 22.65], [10.9, 6.29, 23.54], [8.72, 2.52, 23.54], [6.54, 6.29, 23.54], [4.36, 2.52, 23.54], [10.9, 6.23, 26.17], [8.73, 2.55, 26.25], [6.54, 6.31, 26.16], [4.36, 2.54, 26.25], [4.36, 7.53, 27.02], [10.91, 3.76, 27.23], [8.72, 7.52, 27.01], [6.55, 3.86, 27.14], [12.28, 7.06, 29.49], [10.89, 4.74, 29.77], [9.47, 7.04, 29.49], [6.52, 4.39, 29.81], [4.4, 5.22, 31.23], [6.49, 1.73, 29.95], [8.64, 5.19, 31.22], [6.51, 1.21, 54.01], [10.88, 6.51, 51.8], [8.7, 2.44, 51.99], [8.7, 0.08, 50.3], [10.88, 3.86, 50.56], [4.34, 5.05, 49.03], [6.52, 1.4, 48.95], [8.7, 2.6, 46.74], [10.88, 6.37, 46.74], [8.7, 0.08, 44.47], [10.88, 3.86, 44.47], [6.52, 1.34, 43.03], [8.7, 5.11, 43.03], [10.88, 6.37, 41.58], [4.34, 2.6, 41.58], [10.88, 3.86, 39.31], [8.7, 0.08, 39.31], [6.52, 1.32, 37.0], [4.27, 5.1, 37.07], [8.72, 2.61, 35.61], [10.88, 6.36, 35.51], [0.17, 0.04, 34.17], [10.88, 3.8, 34.04], [6.53, 1.26, 32.68], [2.16, 1.21, 54.01], [6.52, 6.51, 51.8], [4.34, 2.44, 51.99], [4.34, 0.08, 50.3], [6.52, 3.86, 50.56], [8.7, 5.05, 49.03], [2.16, 1.4, 48.95], [4.34, 2.6, 46.74], [6.52, 6.37, 46.74], [4.34, 0.08, 44.47], [6.52, 3.86, 44.47], [2.16, 1.34, 43.03], [4.34, 5.11, 43.03], [6.52, 6.37, 41.58], [8.7, 2.6, 41.58], [6.52, 3.86, 39.31], [4.34, 0.08, 39.31], [2.16, 1.38, 37.1], [8.76, 5.1, 37.07], [4.32, 2.61, 35.62], [6.52, 6.35, 35.75], [4.16, 0.04, 34.17], [6.52, 3.94, 34.24], [2.17, 1.35, 31.99]], "largest_force_eV_per_A": 0.025}, "notes_on_the_results": {"warnings": ["Alone, the slab of AlSb has states deep in its gap, as a face that isn't fully reconstructed does. Its bare levels, the dipole and the work may therefore be far from a real surface's, and so may the line-up where the crystals hardly bond.", "Ca₂AsI's bare levels, and so the dipole, are those of its partly filled plane, and may be far from a real surface's. So may the line-up, where the crystals hardly bond."]}, "run_times": ["structure search with the learned potential PET-MAD and D3 (104 atoms): 292 s on 16 vCPUs (AMD EPYC).", "r²SCAN+rVV10 potentials and edges of a bulk crystal in our DFT code, 2 runs (2 to 4 atoms): 8 s each on 16 vCPUs (AMD EPYC).", "HSE06 band edges of a bulk crystal in our DFT code, 2 runs (2 to 4 atoms): 9 to 15 s each on 16 vCPUs (AMD EPYC).", "r²SCAN+rVV10 relaxation of a slab in our DFT code, 5 runs (48 to 104 atoms): 50 to 582 s each on 16 vCPUs (AMD EPYC, Intel Xeon).", "r²SCAN+rVV10 single point of a slab in our DFT code, 5 runs (48 to 104 atoms): 39 to 393 s each on 16 vCPUs (AMD EPYC)."]}